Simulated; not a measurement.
{"capacitor": "A film of tetragonal (P4₂/nmc) Hf₀.₅Zr₀.₅O₂ (100), 8 cation planes thick, at the polar bulk's lattice, between Rh(110) electrodes", "model": "It's a periodic stack at 0 K, which starts as one domain with abrupt, coherent interfaces, though the search may move their outermost anions. One slab of the electrode joins the film's top to the next image's bottom, which shorts the capacitor. The cell's area is 79.2 Å², each plane has 6 of the film's cations, and the electrodes are strained onto it. The alloy is one ordered arrangement, with the same composition in every layer, so its gap can differ from a random alloy's. Below, the bulk is a crystal that is held at the film's lattice in the plane, and relaxed across it. Unless a change is named, the film starts stoichiometric, with each face ending in half of a plane of O, one for each outermost cation. The face's indices are those of the fluorite's cube, and the fourfold axis lies in the plane, along the polar bulk's long axis. Polarisation is counted from the cubic fluorite's, with every O kept between its two planes of cations.", "method": "Plane-wave PAW DFT in VASP 6.6.1 at 520 eV, with 2 irreducible k-points, Gaussian smearing of 0.15 eV and no spin. For each face the learned potential PET-MAD proposed structures, from a basin-hopping search of the registry and the outermost atoms' places, at one orientation of the electrode. Where it found several low ones, they were ranked by three DFT steps each, in a film of 6 cation planes whose middle was held as in the bulk. The whole stack's atoms and its third cell vector were then relaxed in r²SCAN+rVV10, with PET-MAD proposing the steps. Every other method is a single point on that structure. A barrier is the distance from the Fermi level to the film's band edge, extrapolated to its outermost cations along the straight line of the electrostatic potential at its middle's atoms, whose slope is the field. In a polar (001) fluorite that line is fitted with a tail from each face, which falls to 31% a plane, so its field is the one that the middle would have without the faces' distortions. r²SCAN+rVV10's edges are those of a crystal that repeats the film's middle, on a Γ-centred mesh and without spin–orbit coupling. Each other method's edges are those, moved by its difference from r²SCAN+rVV10 in the bulk. r²SCAN+rVV10, PBEsol, LDA and RPBE, whose gaps are too small, are each self-consistent in the whole stack. The values with HSE06's edges keep r²SCAN+rVV10's potential and Fermi level in the stack. The polarisation is the Berry phase of the crystal that repeats the middle, and the displacement field adds the electrons' response to the film's field, by PBEsol's optical permittivity. A layer's offset is null where it lacks a fifth or more of the bulk's anions. A contact is a pair within 1.2 times the sum of its covalent radii, and isn't a bond where anions lie between two metals.", "known_errors": "These ideal interfaces miss our marks against measured ones, which are rough, oxidised and full of defects. Our 52 barriers with HSE06's edges are a mean of 0.6 eV (28%) off, counting three that we couldn't calculate as wholly wrong, and their changes between electrodes 0.47 eV (94%), with 71% of signs right. In GaN the Fermi level always came out too near the valence band, by up to 1.2 eV. In our own tests, HSE06 in the whole stack differed from its edges alone by a mean of 0.15 eV, and by up to 0.7 (25%). An electrode twice as thick moved two stacks' barriers by up to 0.07 eV (3%), and Quantum ESPRESSO matched VASP's PBEsol barriers to a mean of 0.01 eV (under 1%). These energies have no measured values to be checked against. Faces of nearly the same energy can have very different barriers, and the search can miss a lower one. Between HfO₂, Hf₀.₅Zr₀.₅O₂ and ZrO₂ on one electrode, beyond the usual shift between those films, 30% of the barriers differed by over 0.25 eV (14% of their mean), and the worst by 2.5 eV, which can reverse the change on switching. So such a difference may come from the face that was found, and not from the film or electrode.", "numerical_checks": "The relaxation took 9 DFT points, and left a largest force of 0.025 eV/Å. A single point with spin ended with no moment over 0.05 µB.", "doubts": ["Some of these results are doubtful; see the notes after them."], "the_film's_bulk": {"lattice": "held at the film's in the plane", "atoms_in_its_cell": 12, "that_cell's_r²SCAN+rVV10_edges_A": [5.245, 5.035, 5.057], "angles_deg": [90.0, 90.0, 90.0], "gaps_eV": {"r²SCAN+rVV10": 4.86, "PBEsol": 4.27, "LDA": 4.22, "RPBE": 4.38, "TASK": 5.58, "HSE06": 6.0}, "the_polar_phase's_r²SCAN+rVV10_polarisation_across_the_film_uC_per_cm2": 54.7, "its_PBEsol_optical_permittivity": 5.22}, "the_electrodes": {"crystal": "fcc Rh", "face": "Rh(110)", "r²SCAN+rVV10_bulk_a_b_c_A": [3.795, 3.795, 3.795], "principal_strains_to_fit_the_film_percent": [-0.5, -2.3], "atomic_planes": 7, "atoms_in_its_first_plane": {"Rh": 8}}, "against_the_polar_film": {"about": "Both capacitors have the same atoms and the polar bulk's lattice in the plane, and each has its own lowest interfaces.", "this_film": "Its middle is no longer one crystal: its layers differ, or its cells side by side do, as in domains. So no barrier or polarisation is given.", "the_polar_film": "It stays polar, with 107% of the bulk's polarisation across its middle.", "energy_over_the_polar_capacitor_meV_per_formula_unit": {"r²SCAN+rVV10": 71.0, "PBEsol": 62.0, "LDA": 70.0, "RPBE": 33.0, "the_methods_agree_in_sign": "yes", "PBEsol_on_a_finer_k-mesh": 60.0}, "the_same_for_the_bulk_crystals_in_that_plane_meV_per_formula_unit": {"r²SCAN+rVV10": 63.0, "PBEsol": 60.0, "LDA": 57.0, "RPBE": 64.0}}, "the_film": {"outcome": "Its middle is no longer one crystal: its layers differ, or its cells side by side do, as in domains. So no barrier or polarisation is given.", "between_the_outermost_cation_planes_A": 17.77, "r²SCAN+rVV10_cation_planes_from_the_bottom": {"height_A": [0.0, 2.49, 5.06, 7.6, 10.15, 12.69, 15.28, 17.77], "cations'_offset_above_their_layer's_anions_A": [null, -0.01, 0.0, 0.0, 0.01, 0.0, 0.04, null], "that_offset_in_the_bulk_A": [0.0, 0.0, 0.0, 0.0, 0.0, 0.0, 0.0, 0.0], "states_at_the_Fermi_level_per_eV_and_cation": [0.081, 0.0039, 0.00035, 3e-05, 3.4e-05, 0.00045, 0.0054, 0.082], "cations'_mean_Bader_charge_e": [2.53, 2.67, 2.67, 2.67, 2.66, 2.67, 2.66, 2.53]}, "r²SCAN+rVV10_interfaces": {"bottom": {"outermost_cations_to_the_electrode's_first_plane_A": 2.74, "that_plane's_buckling_A": 0.33, "outermost_non-metals'_heights_beyond_those_cations_A": {"O": [0.86, 0.87, 0.95, 0.97, 1.0, 1.01]}, "contacts_from_the_film_to_the_electrode": [{"pair": "O–Rh", "per_nm2": 7.6, "shortest_and_mean_A": [1.99, 2.04]}, {"pair": "Zr–Rh", "per_nm2": 8.8, "shortest_and_mean_A": [2.74, 3.24]}, {"pair": "Hf–Rh", "per_nm2": 7.6, "shortest_and_mean_A": [2.85, 3.23]}], "the_film_is_reconstructed_here": "Its atoms under the outermost cations lie up to 0.8 Å from the bulk's sites.", "Bader_charge_of_the_electrode's_nearer_half_e_per_nm2": 0.18, "outermost_non-metals'_mean_Bader_charges_e": {"O": -1.2}, "search": "PET-MAD relaxed 192 structures, and DFT tried 4. In J/m² over the chosen one they had 0.00, 0.06, 0.10, 0.11 in r²SCAN+rVV10, roughly, and 0.00, 0.07, 0.09, 0.10 on PET-MAD."}, "top": {"outermost_cations_to_the_electrode's_first_plane_A": 2.69, "that_plane's_buckling_A": 0.32, "outermost_non-metals'_heights_beyond_those_cations_A": {"O": [0.76, 0.79, 0.87, 0.91, 0.98, 1.07]}, "contacts_from_the_film_to_the_electrode": [{"pair": "O–Rh", "per_nm2": 7.6, "shortest_and_mean_A": [2.0, 2.06]}, {"pair": "Zr–Rh", "per_nm2": 11.4, "shortest_and_mean_A": [2.83, 3.31]}, {"pair": "Hf–Rh", "per_nm2": 8.8, "shortest_and_mean_A": [3.0, 3.35]}], "the_film_is_reconstructed_here": "Its atoms under the outermost cations lie up to 1.1 Å from the bulk's sites.", "Bader_charge_of_the_electrode's_nearer_half_e_per_nm2": 0.06, "outermost_non-metals'_mean_Bader_charges_e": {"O": -1.21}, "search": "PET-MAD relaxed 192 structures, and DFT tried 4. In J/m² over the chosen one they had 0.01, 0.03, 0.00, 0.03 in r²SCAN+rVV10, roughly, and -0.00, -0.00, 0.00, 0.00 on PET-MAD."}}, "r²SCAN+rVV10_structure": {"formula": "O96Hf24Zr24Rh56", "cell_A": [[5.245, 0.0, 0.0], [0.005, 15.105, 0.0], [1.517, 2.725, 31.22]], "only_these_atoms_are_printed": "those from 0.7 Å inside the outermost cations' planes to 3.7 Å outside", "atoms_x_y_z_A": "Rh 1.73 11.32 -2.86; Rh 4.35 11.37 -2.86; Rh 4.35 15.07 -2.81; Rh 1.72 7.59 -2.80; Rh 1.73 15.01 -2.75; Rh 4.36 7.65 -2.75; Rh 1.72 3.74 -2.58; Rh 4.35 3.80 -2.53; O 1.57 6.72 -1.01; O 4.45 8.74 -1.00; O 4.25 0.74 -0.97; O 1.79 13.97 -0.95; O 1.71 10.85 -0.87; O 4.36 11.78 -0.86; Zr 3.51 2.57 -0.23; Hf 0.82 4.98 -0.18; Zr 3.07 7.64 0.00; Zr 2.63 12.39 0.10; Hf 0.02 10.24 0.15; Hf 0.45 14.98 0.16; Hf 4.58 2.66 17.43; Hf 4.94 7.56 17.62; Zr 2.23 5.37 17.84; Hf 4.00 12.44 17.86; Zr 1.51 0.19 17.94; Zr 2.30 9.58 17.94; O 3.05 7.37 18.53; O 3.29 3.80 18.56; O 0.45 5.91 18.64; O 0.75 1.89 18.68; O 3.89 10.63 18.75; O 0.61 8.87 18.84; Rh 3.27 14.06 20.28; Rh 0.64 14.03 20.32; Rh 3.26 2.81 20.42; Rh 0.63 10.16 20.48; Rh 0.63 2.76 20.50; Rh 3.19 6.57 20.51; Rh 0.57 6.51 20.59; Rh 3.27 10.22 20.60"}}, "notes_on_the_results": {"doubts": ["In this stack, the film didn't keep its starting state throughout. Its middle is no longer one crystal: its layers differ, or its cells side by side do, as in domains. So no barrier or polarisation is given."]}, "run_times": ["r²SCAN+rVV10 relaxation of the film's bulk crystal in VASP, 2 runs (12 atoms): 623 to 974 s each on 32 vCPUs (AMD EPYC).", "r²SCAN+rVV10, PBEsol, LDA, RPBE, TASK band edges of the film's bulk crystal in VASP, 2 runs (12 atoms): 110 to 172 s each on 32 vCPUs (AMD EPYC).", "HSE06 band edges of the film's bulk crystal in VASP, 2 runs (12 atoms): 2,856 to 3,103 s each on 32 vCPUs (AMD EPYC).", "r²SCAN+rVV10 Berry phases and PBEsol optical permittivity of the film's bulk crystal in VASP (12 atoms): 1,084 s on 32 vCPUs (AMD EPYC).", "r²SCAN+rVV10 relaxation of an electrode's bulk crystal in VASP (4 atoms): 387 s on 16 vCPUs (AMD EPYC).", "search for an interface's structure with the learned potential PET-MAD, 4 runs (128 atoms): 559 to 1,016 s each on 32 vCPUs (AMD EPYC, Intel Xeon).", "first relaxation of a capacitor with the learned potential PET-MAD, 16 runs (164 to 200 atoms): 18 to 55 s each on 8 vCPUs (AMD EPYC, Intel Xeon).", "r²SCAN+rVV10 relaxation of a capacitor in VASP, with steps from PET-MAD, 17 runs (164 to 200 atoms): 1,816 to 7,164 s each on 32 vCPUs (AMD EPYC, Intel Xeon).", "r²SCAN+rVV10 single point of a capacitor in VASP, with Bader charges by critic2, 2 runs (200 atoms): 1,928 to 2,337 s each on 32 vCPUs (AMD EPYC, Intel Xeon).", "PBEsol, LDA, RPBE single points of a capacitor in VASP, 2 runs (200 atoms): 1,325 to 1,972 s each on 32 vCPUs (Intel Xeon).", "PBEsol single point of a capacitor in VASP, 2 runs (200 atoms): 1,130 to 2,088 s each on 32 vCPUs (AMD EPYC, Intel Xeon).", "r²SCAN+rVV10 single point of a capacitor with spin in VASP, 2 runs (200 atoms): 4,934 to 5,108 s each on 32 vCPUs (AMD EPYC, Intel Xeon).", "TASK single point of a capacitor in VASP, 2 runs (200 atoms): 2,515 to 2,529 s each on 32 vCPUs (AMD EPYC).", "fit of a crystal to the film's middle: 3 s on 32 vCPUs (AMD EPYC).", "r²SCAN+rVV10 band edges and Berry phase of a crystal that repeats the film's middle in VASP (12 atoms): 90 s on 32 vCPUs (AMD EPYC)."]}